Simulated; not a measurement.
{"material": "R-3 In₆WO₁₂(11-20) on P-3m1 Pr₂O₂S(01-11)", "family": "junctions of semiconductors and insulators", "design": {"substrate": "Pr2O2S", "film": "In6WO12", "fit": 1}, "method": "One abrupt interface between two stoichiometric slabs in vacuum, at 0 K, with the film strained to the substrate. Indices are on the axes of each space group's standard setting. Each crystal was relaxed beforehand in r²SCAN+rVV10 in VASP. The learned potential PET-MAD ranked its faces and endings, and with D3 chose the arrangement, and but for magnetic metals and some other magnets set the film's thinning and inner displacements and each slab's far face, which DFT holds as they are. r²SCAN+rVV10 in our DFT code (PAW, 480 eV, dipole correction) relaxed up to 6 Å on each side of the interface, and the same atoms of each slab alone, for up to three pairs of endings. The values are those of the pair with the highest work of separation less the cost of its two cuts, which is the potential's less what the bare slabs gain in DFT. Band edges are those of the unstrained bulk crystals in HSE06, plus any spin–orbit shift from r²SCAN in VASP, lined up by the atoms' potentials in each slab's middle, and followed to the interface along any field there.", "check_against_measurements": {"summary": "The valence offsets were compared with published measurements on 103 pairs, whatever face was measured, and the conduction offsets on 40, many of them derived from measured gaps. They were 0.91 and 0.93 eV off (root mean square). Half of the valence offsets were within 0.38 eV, but 19 missed by over 1 eV, and the worst by 3.9 eV. Sorted afterwards, those with a face that is said to be made neutral by a partly filled plane, or with a warning of a field, did no better than predicting no change, and those with a gap of over 6 eV were about 1.2 eV off. The work and the dipole are unchecked. About a fifth of the library was added after this comparison: most of its magnets, ordered alloys and semimetals, every crystal of over 24 atoms, and those with Pr, Nd or a noble gas.", "properties": {"valence offset": {"bar": "missed, with a mean error in a change of 0.92 eV, against a bar of 0.35 and 1.76 for predicting no change", "least_change_taken_as_resolved": "0.95 eV"}, "conduction offset": {"bar": "missed, with a mean error in a change of 0.70 eV, against a bar of 0.35 and 1.42 for predicting no change", "least_change_taken_as_resolved": "0.95 eV"}}}, "warnings": ["The 4f electrons of Pr are held in the core, as for a trivalent atom, by pslibrary's PAW files with an added f projector that was set by agreement with VASP.", "In real Pr₂O₂S, 4f levels can lie inside this gap, which may then be narrower by over 1 eV, with a higher valence edge, and neither code has them.", "Nothing tests how far the two crystals would react in time, or whether this interface could be grown. Other faces, endings or oxygen contents can give very different values."], "substrate": {"formula": "Pr2O2S", "space_group": "P-3m1", "lattice_lengths_A": [3.997, 3.997, 6.865], "face": "(01-11)", "cells_in_the_ending": 1, "outer_planes_before_relaxing": "O, PrS at 0.8 Å, Pr at 1.1 Å, O at 1.8 Å", "on_the_relaxed_bare_face": "each element's outermost atom lies at a depth of 0.0 Å for O, 0.6 Å for Pr and 0.6 Å for S", "hse06_gap_eV": 3.88, "r2scan_rvv10_gap_without_spin_orbit_coupling_eV": 3.16, "spin_orbit_coupling_included": true, "bare_ionisation_energy_eV": 5.8, "bare_electron_affinity_eV": 1.92}, "film": {"formula": "In6WO12", "space_group": "R-3", "lattice_lengths_A": [9.497, 9.497, 8.948], "face": "(11-20)", "cells_in_the_ending": 1, "outer_planes_before_relaxing": "InO, InO at 0.7 Å, InO₃ at 1.3 Å, O at 1.6 Å", "on_the_relaxed_bare_face": "each element's outermost atom lies at a depth of 0.0 Å for O, 0.3 Å for In and 2.0 Å for W", "note": "The lattice lengths are the unstrained crystal's, and the bare levels the strained film's.", "hse06_gap_eV": 3.72, "r2scan_rvv10_gap_without_spin_orbit_coupling_eV": 2.7, "spin_orbit_coupling_included": true, "bare_ionisation_energy_eV": 6.78, "bare_electron_affinity_eV": 3.06}, "fit": "2 cells of In₆WO₁₂(11-20) on 3 of Pr₂O₂S(01-11), with [1-102] along [1-213], in 92.2 Å² and 242 atoms; the film is strained by −1.9% and −4.2% in the plane and +3.6% along its normal", "values": {"valence_offset_eV": -1.54, "conduction_offset_eV": -1.7, "work_of_separation_J_per_m2": 1.2, "shortest_distance_across_A": 2.17, "interface_dipole_eV": -0.56, "alignment": "staggered (type II), with the lower conduction edge in In₆WO₁₂ and the higher valence edge in Pr₂O₂S"}, "standard_errors": {}, "definitions": {"valence_offset_eV": "The film's valence edge less the substrate's.", "conduction_offset_eV": "The film's conduction edge less the substrate's.", "work_of_separation_J_per_m2": "The energy to part the interface into two relaxed slabs, with the film still strained.", "shortest_distance_across_A": "The shortest distance between an atom of the substrate and one of the film.", "interface_dipole_eV": "How far joining raises the film's levels against the substrate's, from where a common vacuum level puts them."}, "search": ["the learned potential PET-MAD, with D3's dispersion, relaxed 32 placings, and has a work of separation of 1.37 J/m² for this one", "Pr₂O₂S ends, before relaxing and in one cell of its face, in O, PrS at 0.8 Å, Pr at 1.1 Å, O at 1.8 Å", "In₆WO₁₂ ends, before relaxing and in one cell of its face, in InO, InO at 0.7 Å, InO₃ at 1.3 Å, O at 1.6 Å", "the potential has no spin, and was given La in place of Pr"], "other_endings": [], "bonding": "shortest distance across 2.17 Å (In–O, the film's atom first); contacts within 1.17 times their covalent radii and 0.7 Å of both atoms' shortest: In–O 1.1 per nm² at 2.17 Å, In–S 2.2 per nm² at 2.43–2.45 Å, O–Pr 8.7 per nm² at 2.44–3.07 Å", "structure": {"cell_A": [[-1.998, 7.688, 0.0], [-11.991, 0.0, 0.0], [0.0, 0.0, 51.2]], "symbols": "O Pr S Pr O O Pr S Pr O O Pr S Pr O O Pr S Pr O O Pr S Pr O O Pr S Pr O O Pr S Pr O O Pr S Pr O O Pr S Pr O O Pr S Pr O O Pr S Pr O O Pr S Pr O O Pr S Pr O O Pr S Pr O O Pr S Pr O O Pr S Pr O O Pr S Pr O O Pr S Pr O In O O In O O In O O W O O In O O In O O In In O O In O O In O O W O O In O O In O O In In O O In O O In O O W O O In O O In O O In In O O In O O In O O W O O In O O In O O In In O O In O O In O O W O O In O O In O O In In O O In O O In O O W O O In O O In O O In In O O In O O In O O W O O In O O In O O In In O O In O O In O O W O O In O O In O O In", "substrate_atoms": 90, "positions_from_the_learned_potential_A": [[-4.0, 3.48, 6.8], [-6.0, 2.39, 7.36], [-4.0, 0.07, 7.41], [-4.0, 5.55, 7.78], [-6.0, 4.51, 8.55], [-6.0, 1.89, 9.72], [-4.0, 0.79, 10.47], [-4.0, 6.25, 10.66], [-6.0, 4.01, 10.86], [-4.0, 2.92, 11.6], [-4.0, 0.3, 12.86], [-4.0, 6.91, 13.61], [-6.0, 4.68, 13.78], [-4.0, 2.44, 13.94], [-6.0, 1.36, 14.69], [-4.0, 6.43, 15.95], [-6.0, 5.35, 16.7], [-4.0, 3.12, 16.87], [-6.0, 0.88, 17.03], [-6.0, 7.49, 17.78], [-6.06, 4.89, 19.03], [-4.02, 3.87, 19.85], [-6.0, 1.57, 19.99], [-6.01, 7.02, 20.16], [-4.0, 6.04, 20.65], [-4.12, 3.28, 22.08], [-5.88, 2.31, 23.1], [-7.96, 0.13, 23.23], [-3.82, 5.56, 24.4], [-5.81, 4.26, 24.5], [-11.99, 3.48, 6.8], [-2.0, 2.39, 7.36], [-11.99, 0.07, 7.41], [-11.99, 5.55, 7.78], [-2.0, 4.51, 8.55], [-2.0, 1.89, 9.72], [-11.99, 0.79, 10.47], [-11.99, 6.25, 10.66], [-2.0, 4.01, 10.86], [-11.99, 2.92, 11.6], [-11.99, 0.3, 12.86], [-11.99, 6.91, 13.61], [-2.0, 4.68, 13.78], [-11.99, 2.44, 13.94], [-2.0, 1.36, 14.69], [-11.99, 6.43, 15.95], [-2.0, 5.35, 16.7], [-11.99, 3.12, 16.87], [-2.0, 0.88, 17.03], [-2.0, 7.49, 17.78], [-1.95, 4.91, 19.04], [-11.98, 3.83, 19.82], [-2.01, 1.61, 19.98], [-2.03, 7.03, 20.18], [-11.97, 5.98, 20.93], [-11.98, 3.35, 22.11], [-2.14, 2.42, 22.89], [-5.9, 7.47, 23.04], [-11.96, 5.48, 23.25], [-2.04, 4.57, 23.52], [-8.0, 3.48, 6.8], [-10.0, 2.39, 7.36], [-8.0, 0.07, 7.41], [-8.0, 5.55, 7.78], [-9.99, 4.51, 8.55], [-9.99, 1.89, 9.72], [-8.0, 0.79, 10.47], [-8.0, 6.25, 10.66], [-9.99, 4.01, 10.86], [-7.99, 2.92, 11.6], [-7.99, 0.3, 12.86], [-7.99, 6.91, 13.61], [-9.99, 4.68, 13.78], [-7.99, 2.44, 13.94], [-9.99, 1.36, 14.69], [-7.99, 6.43, 15.95], [-9.99, 5.35, 16.7], [-7.99, 3.12, 16.87], [-9.99, 0.88, 17.03], [-9.99, 7.49, 17.78], [-9.97, 4.92, 19.06], [-7.98, 3.83, 19.88], [-9.97, 1.59, 19.97], [-9.96, 7.04, 20.22], [-8.02, 5.92, 20.98], [-7.8, 3.37, 22.27], [-9.95, 2.37, 22.87], [-0.05, 0.19, 23.25], [-7.96, 5.39, 23.47], [-9.99, 4.49, 23.71], [-4.52, 6.07, 44.08], [-5.27, 4.14, 44.4], [-1.51, 0.11, 43.89], [-7.09, 4.57, 43.4], [-6.39, 6.57, 43.45], [-1.94, 2.67, 43.36], [-3.98, 2.99, 43.07], [-3.12, 5.03, 43.02], [-5.54, 1.68, 42.87], [-1.17, 1.09, 42.37], [-3.02, 0.98, 41.75], [-7.06, 5.0, 41.3], [-6.33, 7.07, 41.37], [-8.54, 7.33, 41.35], [-4.21, 3.46, 41.04], [-3.06, 5.28, 40.77], [-7.04, 2.12, 40.57], [-4.88, 5.94, 40.12], [-6.02, 3.99, 39.86], [-3.21, 2.15, 39.73], [-4.42, 0.31, 39.47], [-2.4, 4.07, 38.99], [-6.22, 0.93, 38.69], [-5.1, 2.78, 38.48], [-2.78, 6.58, 38.24], [-4.98, 6.85, 38.19], [-2.22, 1.21, 38.16], [-6.38, 5.29, 37.93], [-2.14, 5.03, 37.31], [-3.9, 4.77, 36.69], [-6.06, 1.17, 36.47], [-5.3, 3.22, 36.43], [-7.5, 3.48, 36.39], [-5.18, 7.28, 36.14], [-2.06, 1.44, 35.93], [-7.88, 5.99, 35.63], [-3.86, 2.08, 35.19], [-5.01, 0.2, 34.97], [-4.27, 6.02, 34.73], [-5.42, 4.14, 34.51], [-1.4, 0.23, 34.07], [-7.22, 4.78, 33.77], [-6.1, 6.63, 33.56], [-1.78, 2.74, 33.31], [-3.98, 3.0, 33.27], [-3.22, 5.05, 33.24], [-5.38, 1.45, 33.01], [-1.14, 1.19, 32.39], [-2.9, 0.92, 31.77], [-7.06, 5.01, 31.54], [-6.3, 7.06, 31.51], [-8.5, 7.33, 31.47], [-4.18, 3.44, 31.22], [-3.06, 5.29, 31.01], [-6.93, 2.19, 30.68], [-4.87, 5.89, 30.22], [-6.05, 4.06, 29.97], [-3.31, 2.17, 29.86], [-4.4, 0.27, 29.58], [-2.44, 4.01, 29.09], [-6.26, 0.92, 29.09], [-5.2, 2.68, 28.51], [-2.8, 6.54, 28.44], [-4.99, 6.82, 28.33], [-2.23, 1.19, 28.42], [-6.26, 5.19, 27.9], [-8.22, 5.12, 27.39], [-3.73, 4.49, 26.7], [-6.1, 1.55, 25.7], [-5.55, 3.48, 26.53], [-7.74, 3.51, 26.53], [-4.81, 7.28, 26.25], [-2.09, 1.68, 26.39], [-7.77, 6.19, 25.9], [-3.51, 2.11, 25.0], [-4.58, 0.19, 25.38], [-10.51, 6.07, 44.08], [-11.27, 4.14, 44.4], [-7.51, 0.11, 43.89], [-13.09, 4.57, 43.4], [-12.38, 6.57, 43.45], [-7.94, 2.67, 43.36], [-9.97, 2.99, 43.07], [-9.11, 5.03, 43.02], [-11.54, 1.68, 42.87], [-7.16, 1.09, 42.37], [-9.01, 0.98, 41.75], [-13.05, 5.0, 41.3], [-12.32, 7.07, 41.37], [-2.54, 7.33, 41.35], [-10.21, 3.46, 41.04], [-9.06, 5.28, 40.77], [-1.05, 2.12, 40.57], [-10.87, 5.94, 40.12], [-12.02, 3.99, 39.86], [-9.2, 2.15, 39.73], [-10.42, 0.31, 39.47], [-8.39, 4.07, 38.99], [-12.21, 0.93, 38.69], [-11.1, 2.78, 38.48], [-8.77, 6.58, 38.24], [-10.98, 6.85, 38.19], [-8.22, 1.21, 38.16], [-12.37, 5.29, 37.93], [-8.14, 5.03, 37.31], [-9.9, 4.77, 36.69], [-12.05, 1.17, 36.47], [-11.29, 3.22, 36.43], [-1.5, 3.48, 36.39], [-11.17, 7.28, 36.14], [-8.06, 1.44, 35.93], [-1.89, 5.99, 35.63], [-9.86, 2.08, 35.19], [-11.0, 0.2, 34.97], [-10.27, 6.02, 34.73], [-11.41, 4.14, 34.51], [-7.39, 0.23, 34.07], [-13.21, 4.78, 33.77], [-12.09, 6.63, 33.56], [-7.77, 2.74, 33.31], [-9.98, 3.0, 33.27], [-9.22, 5.05, 33.24], [-11.37, 1.45, 33.01], [-7.14, 1.19, 32.39], [-8.9, 0.92, 31.77], [-13.05, 5.01, 31.54], [-12.29, 7.06, 31.51], [-2.5, 7.33, 31.47], [-10.17, 3.44, 31.22], [-9.06, 5.29, 31.01], [-0.88, 2.15, 30.7], [-10.83, 5.94, 30.24], [-11.96, 4.04, 30.09], [-9.21, 2.22, 29.81], [-10.35, 0.31, 29.58], [-8.3, 4.17, 29.15], [-12.2, 0.92, 28.98], [-11.02, 2.78, 28.71], [-8.71, 6.65, 28.41], [-10.97, 6.84, 28.32], [-8.14, 1.23, 28.26], [-12.39, 5.28, 28.18], [-2.12, 5.05, 27.5], [-9.96, 4.85, 26.95], [-12.09, 1.19, 26.79], [-11.18, 3.21, 26.69], [-1.21, 3.59, 26.42], [-11.14, 7.27, 26.28], [-8.13, 1.4, 26.08], [-1.88, 6.07, 25.94], [-9.98, 2.14, 25.3], [-10.94, 0.17, 25.46]], "relaxed_positions_A": [[-4.0, 3.48, 6.8], [-6.0, 2.39, 7.36], [-4.0, 0.07, 7.41], [-4.0, 5.55, 7.78], [-6.0, 4.51, 8.55], [-6.0, 1.89, 9.72], [-4.0, 0.79, 10.47], [-4.0, 6.25, 10.66], [-6.0, 4.01, 10.86], [-4.0, 2.92, 11.6], [-4.0, 0.3, 12.86], [-4.0, 6.91, 13.61], [-6.0, 4.68, 13.78], [-4.0, 2.44, 13.94], [-6.0, 1.36, 14.69], [-4.0, 6.43, 15.95], [-6.0, 5.35, 16.7], [-4.0, 3.12, 16.87], [-6.0, 0.88, 17.03], [-6.0, 7.49, 17.78], [-6.05, 4.86, 19.03], [-4.01, 3.86, 19.83], [-5.99, 1.55, 20.02], [-6.0, 6.98, 20.11], [-3.99, 6.02, 20.69], [-4.09, 3.33, 22.11], [-5.89, 2.26, 22.98], [-7.97, 0.1, 23.27], [-3.83, 5.43, 24.23], [-5.86, 4.2, 24.41], [-11.99, 3.48, 6.8], [-2.0, 2.39, 7.36], [-11.99, 0.07, 7.41], [-11.99, 5.55, 7.78], [-2.0, 4.51, 8.55], [-2.0, 1.89, 9.72], [-11.99, 0.79, 10.47], [-11.99, 6.25, 10.66], [-2.0, 4.01, 10.86], [-11.99, 2.92, 11.6], [-11.99, 0.3, 12.86], [-11.99, 6.91, 13.61], [-2.0, 4.68, 13.78], [-11.99, 2.44, 13.94], [-2.0, 1.36, 14.69], [-11.99, 6.43, 15.95], [-2.0, 5.35, 16.7], [-11.99, 3.12, 16.87], [-2.0, 0.88, 17.03], [-2.0, 7.49, 17.78], [-1.96, 4.87, 19.03], [-11.98, 3.79, 19.75], [-2.02, 1.59, 19.98], [-2.02, 7.0, 20.11], [-11.97, 5.96, 20.86], [-11.98, 3.27, 22.04], [-2.12, 2.35, 22.81], [-5.89, 7.43, 22.98], [-11.95, 5.4, 23.1], [-1.94, 4.43, 23.65], [-8.0, 3.48, 6.8], [-10.0, 2.39, 7.36], [-8.0, 0.07, 7.41], [-8.0, 5.55, 7.78], [-9.99, 4.51, 8.55], [-9.99, 1.89, 9.72], [-8.0, 0.79, 10.47], [-8.0, 6.25, 10.66], [-9.99, 4.01, 10.86], [-7.99, 2.92, 11.6], [-7.99, 0.3, 12.86], [-7.99, 6.91, 13.61], [-9.99, 4.68, 13.78], [-7.99, 2.44, 13.94], [-9.99, 1.36, 14.69], [-7.99, 6.43, 15.95], [-9.99, 5.35, 16.7], [-7.99, 3.12, 16.87], [-9.99, 0.88, 17.03], [-9.99, 7.49, 17.78], [-9.96, 4.88, 19.05], [-7.97, 3.79, 19.82], [-9.96, 1.57, 19.97], [-9.95, 7.01, 20.14], [-8.02, 5.9, 20.98], [-7.83, 3.3, 22.21], [-9.95, 2.33, 22.8], [-0.07, 0.1, 23.18], [-7.97, 5.33, 23.35], [-10.0, 4.43, 23.72], [-4.54, 5.99, 43.98], [-5.3, 4.07, 44.3], [-1.54, 0.04, 43.79], [-7.12, 4.49, 43.3], [-6.42, 6.49, 43.35], [-1.97, 2.6, 43.26], [-4.0, 2.91, 42.97], [-3.14, 4.96, 42.92], [-5.57, 1.6, 42.77], [-1.19, 1.01, 42.27], [-3.04, 0.9, 41.65], [-7.08, 4.92, 41.2], [-6.35, 6.99, 41.27], [-8.56, 7.25, 41.25], [-4.24, 3.39, 40.94], [-3.09, 5.2, 40.67], [-7.07, 2.05, 40.47], [-4.9, 5.87, 40.03], [-6.05, 3.91, 39.76], [-3.23, 2.07, 39.63], [-4.45, 0.24, 39.37], [-2.42, 4.0, 38.9], [-6.24, 0.86, 38.59], [-5.13, 2.71, 38.39], [-2.8, 6.5, 38.14], [-5.01, 6.77, 38.1], [-2.25, 1.13, 38.06], [-6.4, 5.22, 37.83], [-2.17, 4.96, 37.21], [-3.93, 4.69, 36.6], [-6.08, 1.09, 36.37], [-5.32, 3.14, 36.33], [-7.53, 3.41, 36.29], [-5.2, 7.2, 36.04], [-2.09, 1.37, 35.83], [-7.91, 5.92, 35.53], [-3.89, 2.0, 35.09], [-5.03, 0.12, 34.87], [-4.3, 5.95, 34.63], [-5.44, 4.07, 34.42], [-1.42, 0.15, 33.97], [-7.24, 4.7, 33.67], [-6.13, 6.55, 33.46], [-1.8, 2.66, 33.22], [-4.01, 2.93, 33.17], [-3.25, 4.98, 33.14], [-5.4, 1.37, 32.91], [-1.17, 1.11, 32.29], [-2.93, 0.85, 31.68], [-7.08, 4.94, 31.45], [-6.32, 6.98, 31.41], [-8.52, 7.25, 31.37], [-4.2, 3.36, 31.12], [-3.09, 5.21, 30.91], [-6.91, 2.09, 30.61], [-4.91, 5.82, 30.17], [-6.1, 4.0, 29.84], [-3.37, 2.12, 29.72], [-4.43, 0.2, 29.49], [-2.44, 3.95, 29.07], [-6.28, 0.85, 28.95], [-5.22, 2.61, 28.41], [-2.83, 6.45, 28.43], [-4.99, 6.73, 28.25], [-2.24, 1.11, 28.34], [-6.29, 5.12, 27.83], [-8.23, 5.05, 27.27], [-3.76, 4.41, 26.64], [-6.1, 1.46, 25.64], [-5.58, 3.4, 26.41], [-7.78, 3.41, 26.47], [-4.82, 7.19, 26.17], [-2.09, 1.59, 26.3], [-7.79, 6.12, 25.81], [-3.52, 2.05, 24.94], [-4.58, 0.12, 25.28], [-10.54, 5.99, 43.98], [-11.29, 4.07, 44.3], [-7.53, 0.04, 43.79], [-13.11, 4.49, 43.3], [-12.41, 6.49, 43.35], [-7.96, 2.6, 43.26], [-10.0, 2.91, 42.97], [-9.14, 4.96, 42.92], [-11.57, 1.6, 42.77], [-7.19, 1.01, 42.27], [-9.04, 0.9, 41.65], [-13.08, 4.92, 41.2], [-12.35, 6.99, 41.27], [-2.57, 7.25, 41.25], [-10.23, 3.39, 40.94], [-9.09, 5.2, 40.67], [-1.07, 2.05, 40.47], [-10.9, 5.87, 40.03], [-12.04, 3.91, 39.76], [-9.23, 2.07, 39.63], [-10.44, 0.24, 39.37], [-8.42, 4.0, 38.9], [-12.24, 0.86, 38.59], [-11.12, 2.71, 38.39], [-8.8, 6.5, 38.14], [-11.0, 6.77, 38.1], [-8.24, 1.13, 38.06], [-12.4, 5.22, 37.83], [-8.16, 4.96, 37.21], [-9.92, 4.69, 36.6], [-12.08, 1.09, 36.37], [-11.32, 3.14, 36.33], [-1.53, 3.41, 36.29], [-11.2, 7.2, 36.04], [-8.08, 1.37, 35.83], [-1.91, 5.92, 35.53], [-9.88, 2.0, 35.09], [-11.03, 0.12, 34.87], [-10.29, 5.95, 34.63], [-11.44, 4.07, 34.42], [-7.42, 0.15, 33.97], [-13.24, 4.7, 33.67], [-12.12, 6.55, 33.46], [-7.8, 2.66, 33.22], [-10.0, 2.93, 33.17], [-9.24, 4.98, 33.14], [-11.4, 1.37, 32.91], [-7.16, 1.11, 32.29], [-8.92, 0.85, 31.68], [-13.08, 4.94, 31.45], [-12.32, 6.98, 31.41], [-2.53, 7.25, 31.37], [-10.2, 3.36, 31.12], [-9.08, 5.21, 30.91], [-0.86, 2.07, 30.64], [-10.86, 5.87, 30.18], [-12.02, 3.98, 29.96], [-9.24, 2.16, 29.67], [-10.37, 0.25, 29.5], [-8.31, 4.08, 29.09], [-12.21, 0.84, 28.88], [-11.06, 2.71, 28.6], [-8.73, 6.56, 28.35], [-10.98, 6.76, 28.24], [-8.17, 1.15, 28.15], [-12.42, 5.23, 28.12], [-2.15, 4.98, 27.4], [-9.99, 4.78, 26.92], [-12.1, 1.12, 26.7], [-11.18, 3.14, 26.57], [-1.24, 3.51, 26.43], [-11.18, 7.18, 26.21], [-8.13, 1.28, 25.93], [-1.95, 6.04, 25.91], [-9.99, 2.04, 25.22], [-10.95, 0.09, 25.36]], "largest_force_eV_per_A": 0.076}, "run_times": ["structure search with the learned potential PET-MAD and D3 (242 atoms): 662 s on 16 vCPUs (Intel Xeon).", "r²SCAN+rVV10 potentials and edges of a bulk crystal in our DFT code, 2 runs (5 to 19 atoms): 5 to 9 s each on 16 vCPUs (AMD EPYC, Intel Xeon).", "HSE06 band edges of a bulk crystal in our DFT code (5 atoms): 16 s on 16 vCPUs (AMD EPYC).", "HSE06 band edges of a bulk crystal in our DFT code (19 atoms): 12 s on 60 vCPUs (AMD EPYC).", "r²SCAN+rVV10 relaxation of a slab in our DFT code, 3 runs (90 to 242 atoms): 97 to 2,103 s each on 16 vCPUs (Intel Xeon).", "r²SCAN+rVV10 single point of a slab in our DFT code, 3 runs (90 to 242 atoms): 71 to 397 s each on 16 vCPUs (Intel Xeon)."]}